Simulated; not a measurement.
{"title": "Electromigration barriers: the Si interstitial in OsSi", "crystal": {"formula": "OsSi", "structure": "CsCl type", "space group": "Pm-3m (221)", "r²SCAN conventional cell's edges in Å, and its angles": [2.936, 2.936, 2.936, 90.0, 90.0, 90.0]}, "method": "Plane-wave PAW DFT in our DFT code, in a periodic cell of 108 sites, at the perfect crystal's lattice at 0 K, with no spin–orbit coupling or zero-point energy. The learned potential PET-MAD proposed the starting structures, and gives none of the values. Structures and vibrations are r²SCAN's, without spin, with 0.25 eV of Gaussian smearing and k-points about 0.25 Å⁻¹ apart. Energies are single points on an interpolated mesh that is three times as fine, extrapolated from 0.15 eV of smearing to none, each with a search for lower electronic and magnetic states at 0.36 Å⁻¹. PBEsol and RPBE take those structures, scaled to their own volumes of the crystal. The smooth cutoff's middle is 540 eV in r²SCAN and 360 eV in the others. Each energy is corrected to zero pressure, by r²SCAN's stress and bulk modulus. The vibrations of form 2 were run separately, in 4 minutes on an H100, and aren't among its listed runs.", "lab_check": "This method missed its lab check. The main method differed from the measured values of 12 energies of vacancies' formation and migration by 12% on average; 5 elements' activation energies of self-diffusion by 3% on average; 5 elements' diffusion coefficients at high temperatures by a factor of 6.9 on average (all too low); 7 tracers' activation energies in compounds by 27% on average (5 too high); and 4 tracers' diffusion coefficients in compounds by a factor of 110 on average (all too low). Those are in Al, Co, Cu, Mo, MoSi2, Ni2Si, Ni3Al, NiAl, TiAl and W, and we found no firm value for Ru, Rh or Ir. Only the compounds' tracers were outside our limits. Compounds were taken as exactly stoichiometric, though a slight excess of one element can move their energies by more than these misses.", "our_tests": "In r²SCAN, in five or six crystals of high symmetry, cells of over twice the size moved 24 single defects' formation energies by 2% on average (0.13 eV at most), and 10 vacancies' barriers by 2% (0.08 eV). One of those cells' 9 searches for an interstitial missed its lowest form, by 0.2 eV. Denser k-points moved such energies by under 1% on average, and prefactors by up to threefold. A second search, on another potential, repeated 20 of 20 defects' barriers, and VASP's single points differed on 13 by under 1% on average (0.04 eV at most). A search can still miss a lower form or route. ", "about": "As this defect travels it carries 1 Si atom with it. A migration barrier is the highest saddle of the lowest route found on which the defect advances without end, over the lowest form that has the same atoms, which needn't lie on that route. How much it carries depends on its number too, so the activation energy adds its formation energy, with atoms taken from or given to the bulk. That is an effective energy at 300 °C, with the chemical potentials that the bulk's single defects set at the exact composition. Rates are from classical harmonic transition-state theory, with the forms in equilibrium with each other, and are poor for barriers under about 0.15 eV. All methods use r²SCAN's vibrations of all the free atoms, in which any mode under 1.0 THz counts as that, but for a saddle's unstable one. Diffusion is that of a walk on the listed hops. A hop with no prefactor of its own takes that of r²SCAN's limiting one, and a form with no vibrations of its own takes the entropy of r²SCAN's lowest. The walk's count of parallel paths can be threefold off. The temperatures stand for a working chip, an accelerated test and the hottest step in making its wiring, at zero pressure. The current's force isn't calculated here. Lengths are in Å, volumes in Å³, charges in e and moments in μB. Bader charges are rough, and are left out where the program found their basins unstable.", "search": {"about": "The potential tried the extra atom's hops, alone and in exchange with a neighbour. The defect could have at most two further misplaced atoms or empty sites, within about 5 Å. It sought no saddle over 7 eV. r²SCAN screened the likely hops by single points, and refined the lowest routes by climbing-image elastic bands.", "on the potential": {"forms": 5, "elastic bands": 403}, "in r²SCAN": {"single points": 13, "relaxations": 2, "elastic bands": 1}}, "effective formation energy of its lowest form, eV": {"r²SCAN": 6.79, "PBEsol": 6.74, "RPBE": 6.07, "spread": "0.72 eV, or 11% of their mean size"}, "supercell": [[8.8077, 8.8077, 0.0], [8.8077, 0.0, 8.8077], [8.8077, 0.0, -8.8077]], "perfect crystal, in r²SCAN": {"Si": {"mean Bader charge": 1.09, "mean Bader volume": 8.5}, "Os": {"mean Bader charge": -1.09, "mean Bader volume": 16.8}}, "forms, with energies over each method's lowest": [{"form": 1, "energy, eV": {"r²SCAN": 0.0, "PBEsol": 0.0, "RPBE": 0.0}, "in r²SCAN": {"parts": [{"part": "Si interstitial", "neighbours": {"Si": "2 at 2.14", "Os": "4 at 2.28"}}], "other atoms far off any site, with that distance": [["Si", 0.67], ["Si", 0.67]], "structure": {"elements, in order": "Si55Os54", "positions": [[4.4332, 1.468, -1.4748], [4.4332, 1.4679, 1.4748], [13.229, 1.468, -4.3848], [13.2442, 4.4366, -7.3124], [7.3223, 1.468, -4.3848], [7.3474, 1.468, -1.4604], [7.3473, 1.468, 1.4604], [7.3223, 1.468, 4.3848], [16.1181, 1.468, -1.4748], [7.3478, 4.3958, -1.4534], [7.3478, 4.3958, 1.4534], [16.1318, 4.4195, -4.4398], [16.1147, 7.3071, -7.3125], [10.2756, 1.468, -4.2355], [10.2756, 1.468, -1.4411], [10.2756, 1.468, 1.4411], [10.2756, 1.4679, 4.2353], [10.2756, 1.4679, 6.6707], [10.2756, 4.4213, -4.3848], [10.2756, 4.3962, -1.4604], [10.2756, 4.3962, 1.4604], [10.2756, 4.4214, 4.3848], [19.0833, 4.4332, -1.4747], [10.2757, 7.3104, -1.4748], [10.2757, 7.3103, 1.4748], [19.0833, 7.3222, -4.3847], [13.2038, 1.468, -1.4604], [13.2039, 1.468, 1.4604], [13.229, 1.468, 4.3848], [13.2271, 4.4195, -4.3679], [13.2034, 4.3958, -1.4534], [13.2034, 4.3958, 1.4534], [13.2272, 4.4195, 4.3679], [13.2442, 4.4366, 7.3126], [13.2272, 7.3241, -4.4398], [13.2442, 7.307, -1.4951], [13.2442, 7.307, 1.4952], [13.2272, 7.3241, 4.4398], [22.0111, 7.3479, -1.4534], [16.118, 1.468, 1.4748], [16.1147, 4.4365, -1.4951], [16.1147, 4.4365, 1.4951], [16.1317, 4.4195, 4.4398], [16.1318, 7.3241, -4.3678], [16.1555, 7.3478, -1.4534], [16.1555, 7.3478, 1.4534], [16.1317, 7.324, 4.3679], [16.1147, 7.3071, 7.3126], [19.0833, 4.4333, 1.4748], [19.0833, 7.3474, -1.4604], [19.0833, 7.3474, 1.4604], [19.0833, 7.3222, 4.3848], [22.0111, 7.3479, 1.4534], [10.2756, 1.4679, -6.6711], [10.2758, 1.4681, -8.8079], [-0.1435, -0.1434, 0.0001], [2.9906, -0.0547, -2.9735], [3.0795, -0.1436, 0.0], [2.9906, -0.0546, 2.9735], [3.0795, 3.0797, 0.0001], [5.8628, -0.0011, -5.8723], [5.8808, -0.001, -2.9354], [5.9065, 0.0075, 0.0], [5.8809, -0.0011, 2.9354], [5.8627, -0.001, 5.8723], [5.881, 2.937, -2.9353], [5.9064, 2.9284, 0.0], [5.8808, 2.937, 2.9354], [5.8718, 5.8718, 0.0], [8.7531, -0.0547, -5.834], [8.8072, -0.0005, -2.9248], [8.8182, 0.0106, 0.0001], [8.8072, -0.0006, 2.925], [8.753, -0.0548, 5.8342], [8.7529, 2.9905, -5.8342], [8.8073, 2.9364, -2.925], [8.8181, 2.9256, -0.0001], [8.8071, 2.9363, 2.9248], [8.7531, 2.9906, 5.8341], [8.8065, 5.8627, -2.9354], [8.8152, 5.8372, 0.0], [8.8066, 5.8627, 2.9354], [11.7441, -0.0004, -2.9249], [11.7331, 0.0105, 0.0], [11.7441, -0.0005, 2.9249], [11.7981, 2.9906, -5.8341], [11.7442, 2.9364, -2.9249], [11.733, 2.9254, 0.0], [11.744, 2.9365, 2.925], [11.7984, 2.9907, 5.8343], [11.7447, 5.8809, -5.8722], [11.7446, 5.8628, -2.9353], [11.7361, 5.837, 0.0], [11.7447, 5.8628, 2.9354], [11.7446, 5.8809, 5.8723], [14.6447, 0.0075, 0.0], [14.6705, 2.937, -2.9354], [14.6446, 2.9284, 0.0], [14.6703, 2.937, 2.9354], [14.6795, 5.8718, -5.8709], [14.6794, 5.8718, -2.9367], [14.6795, 5.8718, 0.0], [14.6795, 5.8718, 2.9368], [14.6794, 5.8718, 5.871], [17.4717, 3.0794, 0.0], [17.6142, 5.8808, -2.9354], [17.6228, 5.9066, 0.0], [17.6143, 5.8807, 2.9354], [20.5438, 5.9066, 0.0]]}}}, {"form": 2, "energy, eV": {"r²SCAN": 0.08, "PBEsol": 0.12, "RPBE": 0.12}, "in r²SCAN": {"parts": [{"part": "Si interstitial", "neighbours": {"Si": "2 at 2.13", "Os": "2 at 2.24, 2 at 2.42"}}], "other atoms far off any site, with that distance": [["Si", 0.63], ["Si", 0.63]], "its vibrations' entropy over form 1's, with thermal expansion, in k": 2.4, "its share of these defects at 300 °C": 0.89}}], "hops, with energies likewise": [{"hop": 1, "from form": 1, "to form": 1, "moves": ["Si goes 0.8 Å along about ⟨001⟩, from off the sites to Si's site", "Si goes 0.8 Å along about ⟨001⟩, from Si's site to off the sites"], "saddle, eV": {"r²SCAN": 0.03, "PBEsol": 0.03, "RPBE": 0.03}, "r²SCAN Vineyard prefactor from form 1, THz": 2.0}], "directions": {"in any direction": {"the hops in one period of r²SCAN's route, each in some orientation and sense": [1], "limiting hop": {"r²SCAN": 1, "PBEsol": 1, "RPBE": 1}, "migration barrier, eV": {"r²SCAN": 0.03, "PBEsol": 0.03, "RPBE": 0.03, "spread": "0.00 eV"}, "activation energy, with its formation, eV": {"r²SCAN": 6.82, "PBEsol": 6.77, "RPBE": 6.11, "spread": "0.72 eV, or 11% of their mean size"}, "r²SCAN migration volume": 0.0, "rates": {"r²SCAN unstable mode, i THz": 2.0, "r²SCAN Vineyard prefactor from form 1, in the fixed cell, THz": 2.0, "prefactor with thermal expansion, as used, THz": 1.9, "log10 of the passages over one such saddle each way, per second, over the number of defects in the lowest form": {"100 °C": {"r²SCAN": 11.8, "PBEsol": 11.9, "RPBE": 11.9, "spread": 0.1}, "300 °C": {"r²SCAN": 12.0, "PBEsol": 12.0, "RPBE": 12.0, "spread": 0.0}, "400 °C": {"r²SCAN": 12.0, "PBEsol": 12.1, "RPBE": 12.0, "spread": 0.1}}}, "log10 of the defect's own diffusion coefficient at 300 °C, in cm²/s": {"r²SCAN": -4.5, "PBEsol": -4.2, "RPBE": -4.3}, "limiting saddle, in r²SCAN": {"moving atoms": [{"element": "Si", "off the straight line": 0.0, "neighbours": {"Si": "1 at 2.10, 1 at 2.26", "Os": "4 at 2.28"}, "Bader charge": 1.51, "Bader volume": 6.6}, {"element": "Si", "off the straight line": 0.0, "neighbours": {"Si": "1 at 2.10, 1 at 2.26", "Os": "4 at 2.28"}, "Bader charge": 1.51, "Bader volume": 6.6}], "structure": {"elements, in order": "Si55Os54", "positions": [[4.4356, 1.468, -1.4853], [4.429, 1.468, 1.468], [13.2433, 1.468, -4.3864], [13.2419, 4.4343, -7.3397], [7.308, 1.468, -4.3864], [7.3383, 1.468, -1.4531], [7.3485, 1.468, 1.4679], [7.3383, 1.468, 4.3891], [16.1156, 1.468, -1.4853], [7.3382, 4.4054, -1.4411], [7.3498, 4.3938, 1.468], [16.1459, 4.4054, -4.4307], [16.117, 7.3094, -7.3397], [10.2756, 1.4679, -4.0277], [10.2756, 1.468, -1.3966], [10.2756, 1.468, 1.468], [10.2756, 1.468, 4.3325], [10.2756, 1.468, 6.9637], [10.2756, 4.4356, -4.3864], [10.2756, 4.4053, -1.4532], [10.2756, 4.3951, 1.468], [10.2756, 4.4053, 4.3891], [19.0833, 4.4356, -1.4853], [10.2756, 7.308, -1.4853], [10.2756, 7.3147, 1.4679], [19.0833, 7.308, -4.3864], [13.2129, 1.468, -1.4532], [13.2027, 1.468, 1.468], [13.2129, 1.468, 4.3891], [13.2405, 4.4329, -4.3655], [13.213, 4.4054, -1.4411], [13.2015, 4.3938, 1.468], [13.2131, 4.4054, 4.377], [13.2405, 4.4329, 7.3014], [13.2131, 7.3382, -4.4307], [13.2405, 7.3107, -1.5062], [13.2419, 7.3093, 1.4679], [13.2406, 7.3107, 4.4421], [22.0207, 7.3382, -1.4411], [16.1223, 1.468, 1.468], [16.1184, 4.4329, -1.5062], [16.117, 4.4342, 1.468], [16.1184, 4.4329, 4.4421], [16.1184, 7.3107, -4.3655], [16.1458, 7.3382, -1.4411], [16.1574, 7.3498, 1.4679], [16.1459, 7.3382, 4.377], [16.1184, 7.3108, 7.3014], [19.0833, 4.429, 1.468], [19.0833, 7.3383, -1.4532], [19.0833, 7.3485, 1.4679], [19.0833, 7.3383, 4.3891], [22.0091, 7.3498, 1.468], [10.2757, 1.468, -6.288], [10.2757, 1.468, -8.3912], [-0.1099, -0.1098, -0.0282], [2.9545, -0.0186, -2.9582], [3.0458, -0.1099, -0.0282], [3.0459, -0.1099, 2.9641], [3.0459, 3.0459, -0.0282], [5.8485, 0.0036, -5.8723], [5.8718, -0.003, -2.9359], [5.8951, 0.0036, 0.0006], [5.8951, 0.0036, 2.9354], [5.8718, -0.003, 5.8718], [5.8718, 2.939, -2.9359], [5.8951, 2.9324, 0.0005], [5.8951, 2.9324, 2.9354], [5.8718, 5.8718, 0.0007], [8.6977, -0.1099, -5.8435], [8.7891, -0.0186, -2.9136], [8.8145, 0.0069, 0.0041], [8.8145, 0.0069, 2.9317], [8.7891, -0.0186, 5.8495], [8.6977, 3.0458, -5.8435], [8.7891, 2.9545, -2.9136], [8.8146, 2.9291, 0.0042], [8.8145, 2.9291, 2.9318], [8.7891, 2.9545, 5.8495], [8.8046, 5.8718, -2.9359], [8.8112, 5.8486, 0.0005], [8.8112, 5.8486, 2.9353], [11.7622, -0.0186, -2.9136], [11.7367, 0.0069, 0.0041], [11.7367, 0.0069, 2.9317], [11.8535, 3.0459, -5.8435], [11.7622, 2.9545, -2.9136], [11.7367, 2.9291, 0.0041], [11.7367, 2.929, 2.9318], [11.7622, 2.9545, 5.8495], [11.74, 5.8951, -5.8723], [11.7466, 5.8718, -2.9359], [11.74, 5.8485, 0.0006], [11.74, 5.8485, 2.9354], [11.7466, 5.8718, 5.8718], [14.6562, 0.0036, 0.0006], [14.6794, 2.939, -2.9359], [14.6561, 2.9324, 0.0005], [14.6562, 2.9324, 2.9354], [14.6795, 5.8718, -5.8724], [14.6795, 5.8718, -2.9359], [14.6794, 5.8718, 0.0007], [14.6795, 5.8718, 2.9352], [14.6795, 5.8718, 5.8718], [17.5054, 3.0458, -0.0282], [17.6123, 5.8718, -2.9359], [17.6189, 5.8951, 0.0005], [17.6189, 5.8951, 2.9353], [20.5477, 5.8951, 0.0006]]}}}}, "for reference, copper's vacancy, calculated alike": {"migration barrier, eV": {"r²SCAN": 0.81, "PBEsol": 0.82, "RPBE": 0.69}, "activation energy, with its formation, eV": {"r²SCAN": 1.96, "PBEsol": 2.07, "RPBE": 1.68}}, "doubts": ["Some of these results are doubtful; see the notes after them."], "notes_on_the_results": {"doubts": ["In crystals of this type an interstitial's barrier can depend strongly on the cell's size and shape.", "Among the single defects, which set the chemical potentials: The search found other magnetic states, lower by up to 0.09 eV in r²SCAN. Their energies are used, but their structures weren't relaxed again. r²SCAN tends to overstate metals' magnetism."]}, "run_times": ["r²SCAN relaxation of the crystal, and its stresses in each functional, in our DFT code (2 atoms): 31 s on 16 vCPUs (AMD EPYC).", "r²SCAN relaxation in our DFT code, 3 runs (108 to 109 atoms): 14 to 88 s each on 16 vCPUs (AMD EPYC).", "r²SCAN single point, with a search for lower electronic states, in our DFT code, 3 runs (108 to 109 atoms): 430 to 437 s each on 16 vCPUs (AMD EPYC).", "PBEsol single point, with a search for lower electronic states, in our DFT code, 3 runs (108 to 109 atoms): 154 to 187 s each on 16 vCPUs (AMD EPYC).", "RPBE single point, with a search for lower electronic states, in our DFT code, 3 runs (108 to 109 atoms): 159 to 170 s each on 16 vCPUs (AMD EPYC).", "r²SCAN vibrations in our DFT code, 4 runs (108 to 109 atoms): 14 to 74 s each on one H200.", "search for forms and paths on a learned potential (109 atoms): 9,398 s on 16 vCPUs (AMD EPYC).", "r²SCAN single points on proposed structures in our DFT code, 3 runs (109 atoms): 14 to 19 s each on one H200.", "r²SCAN climbing-image elastic band in our DFT code (109 atoms): 31 s on one H200.", "r²SCAN single point, with a search for lower electronic states, in our DFT code (109 atoms): 19 s on one H200.", "PBEsol single point, with a search for lower electronic states, in our DFT code (109 atoms): 24 s on one H200.", "RPBE single point, with a search for lower electronic states, in our DFT code (109 atoms): 15 s on one H200."]}